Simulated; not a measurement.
{"formula": "La2Pd8Sb", "space_group": "Amm2", "property": "orbital make-up of the electronic states", "method": {"name": "r²SCAN, with Löwdin's projections of the states", "program": "our DFT code", "known_error": "In our tests on 61 crystals, our DFT code and VASP agreed within 0.05 eV on a centre and 1 point on a share nine times in ten, but another choice of orbitals often changes a share by 10 to 60% of itself, and typically moves a centre by 0.1 eV, or by 0.3 for an early metal's d and 0.7 for a metal's p."}, "notes": ["Our DFT code projects the states on free atoms' orbitals, made orthogonal by Löwdin's method, and our own script averages over energy, so counts and shares are approximate.", "A shell's centre is the mean energy of the middle 80% of its filled states, over all its element's atoms, and its marks are the means around their 10% and 90% points. Its count includes its share of the bonds, so a formally empty shell has one too.", "Energies are from the Fermi level, and states are counted down to −12 eV, or −17 for La 5d, Sb 5s and Sb 5p. A shell may have gaps between its marks, so its centre is a mean and needn't be a level. Weight in a distant band can pull a mark far out, and the centre too.", "Densities of states are of both spins, and are converged to about 5%, except beside narrow peaks and in dips. Those at the Fermi level are averaged over about 0.1 eV, so beside a steep edge they take in its tail.", "The rest of the states lies in shells that aren't named, such as most elements' outer s, or in no orbital, as between the atoms. Most metals' empty p shells aren't projected on, so their neighbours' counts and shares take in part of that weight.", "The d shell of La is wide enough to take in part of the neighbours' states, so its weight in the filled states and at the Fermi level can be too high.", "The f shell of La is empty in the free atom, so its count is mixed in from other states, and its weight in the filled states and at the Fermi level depends much on the projection.", "These states are calculated without spin–orbit coupling, which would split Sb 5p."], "structure": {"cell": {"a": 4.406, "b": 18.058, "c": 5.478}, "sites": [["La", "4d", 0, 0.1318, 0], ["Pd", "2a", 0, 0, 0.4515], ["Pd", "2b", 0.5, 0, 0.1545], ["Pd", "4d", 0, 0.2048, 0.4907], ["Pd", "4e", 0.5, 0.12, 0.4616], ["Pd", "4e", 0.5, 0.2454, 0.7448], ["Sb", "2b", 0.5, 0, 0.7018]], "relaxed_in": "r²SCAN", "starting_structure": "a guess, made by putting other elements into a known structure and scaling its cell"}, "values": {"filled_shells": {"La 5d": {"electrons_per_atom": 1.8, "centre_eV": -2.72, "lower_mark_eV": -4.8, "upper_mark_eV": -0.7}, "La 4f": {"electrons_per_atom": 0.2, "centre_eV": -2.11, "lower_mark_eV": -4.1, "upper_mark_eV": -0.5}, "Pd 4d": {"electrons_per_atom": 9.3, "centre_eV": -2.84, "lower_mark_eV": -4.5, "upper_mark_eV": -1.2}, "Sb 5s": {"electrons_per_atom": 1.5, "centre_eV": -10.44, "lower_mark_eV": -11.0, "upper_mark_eV": -5.2}, "Sb 5p": {"electrons_per_atom": 3.4, "centre_eV": -3.91, "lower_mark_eV": -5.7, "upper_mark_eV": -0.7}}, "states_at_the_fermi_level_per_eV_per_atom": 0.38, "mean_states_per_eV_per_atom_in_ranges_from_the_fermi_level": {"−1.5 to 0 eV": 0.85, "−0.3 to 0 eV": 0.46, "0 to 0.3 eV": 0.35, "0 to 1.5 eV": 0.46}, "shares_at_the_fermi_level_percent": {"Pd 4d": 49, "La 5d": 15, "Sb 5p": 12, "La 4f": 2, "Sb 5s": 1, "the rest": 22}, "states_at_the_fermi_level_per_eV_per_atom_of_its_element": {"La 5d": 0.3, "La 4f": 0.043, "Pd 4d": 0.25, "Sb 5s": 0.034, "Sb 5p": 0.49}}, "ground_state": {"method": "r²SCAN", "program": "our DFT code", "energy_above_hull_meV_per_atom": 37, "magnetic_order": "none"}, "notes_on_the_results": {"notes": ["Within 1.5 eV of the Fermi level the density of states, per eV and atom and averaged over about 0.1 eV, is highest (1.42) at the lower end of that range. Within 1.5 eV of the Fermi level it is lowest (0.35) at +0.75 eV."]}, "run_times": {"this_property": ["Our DFT code, r²SCAN single point with density of states (11 atoms, 392 k-points, 2,535-point k-mesh for the density of states): 71 s on 16 vCPUs (AMD EPYC)."]}}